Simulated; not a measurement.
{"what": "One Ar atom of 25 eV hits hydroxylated monoclinic HfO₂(-111), with 2.3 terminal OH, 2.3 bridging OH and 2.3 H₂O per nm², along the normal, as an ion from a plasma would", "aimed_at": "a point 0.1 Å from the highest Hf atom", "series": "Other records change one of the energy, the projectile, the angle, the aim and the surface.", "method": "Born–Oppenheimer dynamics on r²SCAN forces from plane-wave PAW DFT in VASP, at a cutoff of 400 eV, with the PAW files H_GW, O_GW_new, Hf_sv_GW and Ar_GW, the Γ point, Gaussian smearing of 0.08 eV and no dipole correction. Our script moved the atoms by velocity Verlet, with a varying time step. The slab was relaxed in r²SCAN, to forces of 0.03 eV/Å, and starts at rest, with no thermal or zero-point motion. The Ar arrives as a neutral atom with 25 eV far from the surface, and stands for an ion that has been neutralised on its way in. The atoms at the slab's back are on weak springs, with friction and a mass of at least 16 daltons, so that they take up the shock as a deep solid would. Atoms over 4.6 Å to the side of the first contact have a weaker friction, which takes up what would have spread sideways, unless the projectile has touched them or they're off their sites. Spin-polarised states are tried as atoms come loose. They're also tried every 70 steps while a bond is broken. From 160 fs on, up to 32 more trials come every four steps while a recoil of B, C, N, O, S, Se, Mo or W that has been torn from its bonds has no moment, or has come back with a high spin (when a lower one is tried), and up to 20 of them every ten steps while a bond is broken and there's no spin. A torn recoil counts as loose. If a trial's state is lower, and the atom or group that gains the moment is loose, that gets the difference back as motion, having been pulled back by too high a state. Otherwise the difference is lost. Whatever comes clear of the slab is taken out of the cell, and its energy is corrected for the rest of its way by calculating it and the slab apart. The run ends 60 fs after the last atom had 1 eV or was on its way out, or at a limit of time or steps. It goes on for up to 510 fs after the hardest collision while a halogen, or a projectile heavier than He, is driven in and most of the energy is potential, since it may then rebound. This one first stopped at 160 fs, and was continued in case a displaced atom had been slow only at its turning point. If a bond has changed, an atom other than H is over 2 Å from its place, or the slab has gained or lost an atom, it's then relaxed with its back held, which is a sudden quench.", "surface": "The slab was cut from the bulk crystal, with 3 trilayers, of which the lowest is held. Water was partly split on it, at places that were sought with the learned potential PET-MAD and ranked in r²SCAN+rVV10. Its back has the same ending, which is held too. For this impact it was thickened by 3.1 Å of its crystal. The cell is Hf₄₈O₁₀₈H₂₄, over 131 Å², and 14.5 Å thick. Here only 48 atoms count as its back, and the rest are free.", "known_errors": "This is one trajectory, and no yield or mean. The first collision changes smoothly with the aim and the energy, but what leaves and what damage stays can change wholly with a shift of a few tenths of an Å, as a real surface's vibrations would bring. The surface is undamaged, where one under a plasma is soon disordered. The electrons stay in their ground state, so an ion's neutralisation energy and any heating of the electrons are left out. Along the part of its path that lies no more than 1 Å outside the slab, Lindhard and Scharff's formula puts the projectile's loss to them at 1.9 eV (8% of its energy), which is only a rough guide for so slow an atom, and ignores the slab's gap, which should lessen it. The usual cells' sizes and frictions were tested with the learned potential NEP89 and a ZBL repulsion, on 780 impacts of Ar at 25 to 75 eV on 13 surfaces, against cells of about 800 to 1,500 atoms, which for the amorphous ones were wider but no deeper. The projectile's fate was the same in 97%, and the energy that it kept differed by a mean 0.4% of the impact's. Where either cell lost an atom off its top, both lost as many in about 70%. The counts of broken bonds differed by 28% of their mean. This sort of impact hasn't been checked against measurements.", "doubts": ["Some of these results are doubtful; see the notes after them."], "depths": "Depths count down from the host's top, which is the highest atom of its own elements in the slab at rest, outside any loose molecule, and are negative above that. Bonds are judged by distance.", "first_atoms_near_the_line_of_flight_in_r²SCAN": [{"atom": "O", "depth_Å": 0.97, "off_the_line_by_Å": 1.78, "bonded_to": "2 Hf and 1 H", "its_shortest_bond_Å": 0.98, "Bader_charge_e": -1.38}, {"atom": "Hf", "depth_Å": 2.09, "off_the_line_by_Å": 0.1, "bonded_to": "6 O", "its_shortest_bond_Å": 1.99, "Bader_charge_e": 2.64}, {"atom": "O", "depth_Å": 2.29, "off_the_line_by_Å": 1.95, "bonded_to": "3 Hf", "its_shortest_bond_Å": 2.05, "Bader_charge_e": -1.29}, {"atom": "O", "depth_Å": 3.57, "off_the_line_by_Å": 1.29, "bonded_to": "3 Hf", "its_shortest_bond_Å": 1.99, "Bader_charge_e": -1.28}], "outcome_in_r²SCAN": "The Ar is reflected, and keeps 10.85 eV (43.4% of its energy). Nothing else leaves within 541 fs. No bond is left broken or new.", "the_trajectory_in_r²SCAN": {"fs": 541, "steps": 366, "the_projectile's_greatest_depth_Å": 0.59, "its_closest_approaches_Å": {"H": 2.23, "Hf": 1.58, "O": 2.08}, "what_came_clear": [{"what": "Ar", "through": "the top", "clear_after_fs": 74, "kinetic_energy_far_away_eV": 10.85, "degrees_from_the_normal": 12, "turned_by_degrees": 168, "cost_of_the_rest_of_its_way_when_taken_out_eV": 0.03}], "greatest_kinetic_energy_of_one_of_the_slab's_atoms_eV": {"O": {"in_the_trajectory": 2.13, "from_a_head-on_collision_of_two_free_atoms": 20.42}, "Hf": {"in_the_trajectory": 10.88, "from_a_head-on_collision_of_two_free_atoms": 14.94}, "H": {"in_the_trajectory": 0.26, "from_a_head-on_collision_of_two_free_atoms": 2.4}}, "where_the_energy_is_at_the_end_eV": {"the_motion_of_all_that_left": 10.85, "the_motion_of_all_that_stayed": 4.77, "potential_energy": 4.31, "taken_up_by_friction": 6.44, "lost_by_the_total's_error": -1.37}, "some_steps": {"columns": ["fs", "the projectile's depth, Å", "its kinetic energy, eV", "its nearest atom, Å", "the slab's kinetic energy, eV", "the potential energy, eV"], "rows": [[1.2, -2.3, 25.03, "H 3.51", 0.0, -0.03], [7.1, -1.65, 25.04, "H 3.01", 0.0, -0.03], [13.0, -1.01, 24.83, "H 2.58", 0.0, 0.17], [18.9, -0.36, 23.59, "O 2.26", 0.07, 1.33], [26.2, 0.35, 13.04, "Hf 1.75", 0.93, 10.95], [30.3, 0.57, 1.35, "Hf 1.58", 3.65, 20.11], [39.8, 0.22, 9.45, "Hf 2.21", 11.66, 3.88], [48.8, -0.4, 10.74, "O 2.86", 11.05, 3.28], [57.8, -1.03, 10.89, "H 3.12", 10.01, 4.18], [66.8, -1.67, 10.9, "H 3.33", 9.1, 5.07], [107.3, null, null, null, 4.58, 9.63], [512.3, null, null, null, 4.84, 4.7]]}}, "the_hardest_collision": {"about": "The step with the greatest force on the projectile, before anything had left. Its potential energy counts from the slab at rest and the projectile far away, and is a single point in each method on r²SCAN's structures.", "fs": 30.3, "depth_Å": 0.57, "nearest_atom": "Hf", "distance_Å": 1.58, "r²SCAN_force_eV_per_Å": 71.9, "the_projectile's_kinetic_energy_eV": 1.35, "potential_energy_eV": {"r²SCAN": 20.11, "r²SCAN+rVV10": 19.91, "PBEsol": 19.36, "RPBE": 20.98}, "the_methods'_spread": "1.62 eV, which is 6% of the impact's energy"}, "starting_structure": {"about": "36 atoms at and beneath the first contact, relaxed in r²SCAN. All places are in Cartesian Å, with x and y from the aim, and z from the host's top. The line of flight crosses x = y = 0 at z = -2.09.", "cell": [[11.87, 0.0, 0.0], [-4.945, 11.033, 0.0], [0.0, 0.0, 28.5]], "r²SCAN_gap_on_these_k-points_eV": 4.8, "atoms": ["H -2.62 -1.80 0.23", "H 3.64 1.88 0.23", "H 0.43 -3.05 0.08", "H 1.09 4.31 0.08", "H 1.54 2.80 0.04", "O 0.72 3.41 0.00", "O 0.06 -3.95 0.00", "O 2.85 1.88 -0.32", "O -3.42 -1.80 -0.32", "H 2.07 -0.19 -0.53", "O 1.54 -0.89 -0.97", "O -1.21 1.76 -1.52", "O -1.05 -1.91 -1.71", "Hf -0.09 -0.03 -2.09", "Hf 0.04 3.37 -2.18", "Hf -0.62 -3.99 -2.18", "O 1.18 1.56 -2.29", "O 1.41 -3.39 -2.32", "O -4.20 0.29 -2.32", "O 2.07 3.97 -2.32", "Hf -3.10 -1.55 -2.37", "Hf 3.17 2.12 -2.37", "Hf 2.66 -1.84 -2.66", "Hf -2.95 1.84 -2.66", "O 3.60 0.14 -2.97", "O -2.01 3.82 -2.97", "O -2.67 -3.53 -2.97", "O -1.86 0.02 -3.25", "O 0.93 -0.89 -3.57", "O 0.08 3.09 -4.22", "O 2.80 2.09 -4.61", "O -2.65 1.95 -4.79", "O -1.05 -1.83 -5.37", "Hf -2.18 -0.04 -5.42", "Hf 0.90 -1.24 -5.59", "O -0.22 0.58 -5.60"]}, "notes_on_the_results": {"doubts": ["The total energy rose by up to 1.37 eV (5% of the impact's energy)."]}, "run_times": ["r²SCAN relaxation in VASP (180 atoms): 3,686 s on 32 vCPUs (AMD EPYC).", "single points of a free atom or molecule in VASP, in several spin states (r²SCAN) (1 atoms): 32 s on 16 vCPUs (AMD EPYC).", "a leg of a r²SCAN trajectory in VASP, 9 runs (181 atoms): 1,231 to 8,434 s each on 32 vCPUs (AMD EPYC, Intel Xeon).", "r²SCAN relaxation in VASP, after an impact (180 atoms): 6,091 s on 32 vCPUs (AMD EPYC).", "single points in VASP (r²SCAN, r²SCAN+rVV10, PBEsol, RPBE), 2 runs (180 to 181 atoms): 601 to 616 s each on 32 vCPUs (AMD EPYC, Intel Xeon).", "single points of a free atom or molecule in VASP, in several spin states (r²SCAN, r²SCAN+rVV10, PBEsol, RPBE) (1 atoms): 54 s on 16 vCPUs (AMD EPYC).", "r²SCAN single point in VASP, with Bader's charges by critic2 (180 atoms): 427 s on 32 vCPUs (AMD EPYC)."]}